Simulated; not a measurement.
{"film": "amorphous In–Ga oxide (In:Ga = 1:1)", "defect": "a doubly ionised oxygen vacancy", "series": "Oxygen vacancies in whole cells of amorphous In–Ga–Zn oxides, from film to film", "method": "Plane-wave PAW DFT in our DFT code, at the one k-point (¼, ¼, ¼) and at the film's own fixed lattice. r²SCAN found the structures, with the middle of a smooth cutoff at 330 eV in the searches and then at 540 eV. HSE06, DD-PBE0 and HISS are single points at those structures, at 510 eV. DD-PBE0 has 1/ε∞ = 0.275 of exact exchange, by the film's calculated ε∞, and HISS is a double range-separated hybrid. An even number of electrons was relaxed without spin, and then tested for a lower magnetic state in r²SCAN, but not in the hybrids. \"HSE06, relaxed\" has each structure converged again in HSE06. The search alone was at the k-point (½, ½, ½). A site is named by the metals about its O in the perfect film. A vacancy's site is the O's place that is left over when all O are matched to those by the least movement. The vacancy was relaxed at every O, and again with each near O halfway into it. Further starts came from a learned potential, which relaxed nine hard shakes at every O, and annealed the 16 lowest sites for 16 ps at up to 900 K. The neutral vacancy was relaxed at every O and about the lowest ionised forms, with metals drawn together, but had no anneal of its own, which may raise the level. A neutral form counts only if it keeps its electrons, though one that gives them to the conduction band may lie lower. A minimum or a hop wasn't kept if its atoms that move over 0.5 Å (16 or more, for a neutral form) form a chain across the cell, and so join their own images. A glass can relax for good when it's disturbed. So at low or limiting minima the defect was undone and the film relaxed, and any gain of over 0.05 eV was added back there, and at each minimum that is nearer to that film than to the first. That test can miss a gain, so a low site may still owe some of its depth to one. It can also find a gain that a form hadn't taken, which puts that form too high. A vacancy's O was put back in its own place and in other holes, 24 of them for the lowest sites. Hops between those minima were then tried in rounds, the likeliest to carry the flow first, by nudged elastic bands, and each saddle was converged and relaxed down both sides. It gets the lesser of their gains, and lies no lower than either. A converged elastic band also joins its own ends, at its top, and a low one that failed to was run longer, with twice the images. A band can step over a narrow saddle or a gain, or pass through a minimum or a hop that spans the cell, and so may join its ends too low. A minimum's chain across the cell was counted from the first film. But once the search had ended, up to two refused minima of charge +2 were tested further, if they lay over 0.05 eV under the lowest and had no chain as counted from a film that had relaxed for good. Each was kept if it stayed that low after more tests for a gain, and also after allowing for its change against plain vacancies in a cell four times as large. A gain that those tests found was also added back at any kept minimum that is nearer to its film than to every earlier one. The long-range barrier is the top of the lowest way that was found from a site to its own periodic image, over the cell's lowest site, without the zero-point energy. The diffusivity D is that of one defect in equilibrium on the whole periodic network, as the mean of three axes. The search aims at the lowest way in any direction, so D is often that of one channel, which repeats from cell to cell. Rates are from harmonic transition-state theory with quantum modes and no thermal expansion, times Skodje and Truhlar's tunnelling factor for a parabolic barrier. A prefactor is one saddle's rate divided by exp(−barrier/kT), so it includes the zero-point energy, which the barrier leaves out. Every method's rate has r²SCAN's prefactor, in which any other mode within 15 cm⁻¹ of zero counts as 15. The modes are the whole cell's, at the search's settings. A site's share of the time includes its vibrations' free energy, and a rate from the lowest site counts only for that site's share. Only the sites and saddles that matter most were converged at 540 eV, and have their own hybrids and modes. The rest keep the search's energies, moved as those moved on average, though a hybrid can reorder them by a few tenths of an eV. A linear fit of ours, of the hybrids' energies to interatomic distances, then picked any further minima of charge +2 that a hybrid might put under the lowest, and up to three of those were converged too. One was passed over if it lay in another relaxed film, or if its own or a neighbour's undoing showed a gain in r²SCAN, or by that fit one of over half its depth in a hybrid. No value is the fit's. It also picked saddles to converge, where their assumed heights made a hybrid's way across seem too low or too high. A step's free energy is never taken as lower than that of either end. Where unconverged minima more than halved D in that way, the weightiest were converged too. A missed hop would make D too low, and a missed deeper site too high. A real film also has rarer and deeper sites than one cell, and other defects that trap, so fewer defects should move more slowly there. A formation energy has the Fermi level at the same method's conduction edge, with the atoms at rest, counts O from ½O₂ and H from ½H₂, and has Kumagai and Oba's correction for a charge's images, as the mean over the cell's converged structures at that charge. The level is the Fermi level at which the lowest forms that were found at the two charges tie, wherever they lie in the cell. It's counted from that edge, so one in the gap is negative. D is the vacancy's, as the net flow of O that it carries, and not a tracer's. D at the edge is for the Fermi level at the conduction edge, if the ionised vacancy freely becomes the cell's lowest neutral one, which is assumed not to move. That one's hops would raise it, and a lower neutral form would lower it. It leaves out the charge +1, and the change in vibrations between those two. In, Ga and Zn count as bonded to O within 2.65, 2.35 and 2.5 Å, and to H within 2.45, 2.2 and 2.25. A bond to O is broken or made if it passes that by 0.15 Å on both sides.", "film's_making": "The film is modelled by 8 cubic, periodic and stoichiometric cells of 180 atoms, with no surface and no hydrogen of their own. A learned potential cooled each from a melt, at 10 K/ps from 1,900 to 700 K, at no pressure. r²SCAN relaxed the cells to zero pressure, though a cube keeps a shear stress of about 1 GPa, and aged them: it put a vacancy (neutral, and +2) or a proton at each O, or a hydride beside each metal atom, relaxed, undid that and relaxed again, and kept any form that was over 0.04 eV lower with no O–O or metal–metal bond. A wider search can still find lower ones. A sputtered or ALD film isn't made so, and its structure may differ.", "known_errors": "An ionised vacancy's change fills much of so small a cell, so one cell's figures are rough. In six cells of different compositions, r²SCAN's search went on with more starts at every O, about 65% more hops and a longer anneal at 1,000 K. That found a lower way across in three, by 0.10 to 0.32 eV, and moved the barrier by 0.13 eV (root mean square; 9%) and D at 300 °C by 0.9 of a decade. In 12 cells the lowest site and the two weightiest saddles were converged again in a cell eight times as large, in r²SCAN at the lower cutoff and with no new search. The heights of 19 saddles moved by 0.27 eV (root mean square; 19% of the mean barrier), and by up to 0.8, while 5 didn't converge. None of those cells was of lowered density. A minimum that is nearer to several relaxed films than to the first takes the greatest of their gains, which may be too much. At the search's own sites every method takes r²SCAN's gain, which the lowest has in about a third of the cells. Some of a site's depth in a hybrid may be a gain of the film's that r²SCAN lacks. The remaining tests were of single hops in such films. At the full cutoff and with opposite finite differences, 12 hops' r²SCAN prefactors moved by 0.08 of a decade (root mean square; 20%), but the harmonic approximation itself wasn't tested. At the same structures, 31 r²SCAN barriers differed in VASP by 0.05 eV (root mean square; 6%). Against the RPA at the same structures, 36 barriers of defects with H were on average 12% lower in r²SCAN, and 7 to 8% in HSE06 and DD-PBE0, while HISS's scattered by 12%. For 24 of bare vacancies, the root mean square difference was 5% in HSE06 and DD-PBE0, 10% in r²SCAN and 14% in HISS.", "lab_check": "We found no measured barrier or rate that is known to be this defect's, so these values are unchecked. Models of films' anneals and transistors' drift that were built on like calculations have missed their tests against measurements.", "cell": {"name": "cell 8", "atoms": "In36 Ga36 O108", "side_Å": 13.16, "film's_density_g/cm³": 6.02, "defects_per_cm³": "4e+20"}, "search": "826 relaxations and 630 tried hops gave 505 minima and 332 saddles that were kept. Of those, 9 sites and 11 tops were converged at 540 eV and kept, which in r²SCAN at 300 °C have 93% of the defect's time and 63% of the resistance. The main ones are given.", "lowest_sites": [{"site": "O 164 (InGa3)", "film's_change": {"furthest_move": "O by 1.44 Å", "move_over_0.5_Å": "9 O, 4 Ga and 1 In", "bonds_broken": "4 In–O and 7 Ga–O", "bonds_made": "4 In–O and 4 Ga–O"}, "over_the_lowest_eV": {"r²SCAN": 0.0, "HSE06": 0.0, "DD-PBE0": 0.0, "HISS": 0.0, "HSE06, relaxed": 0.0}, "share_of_the_defect's_time_in_r²SCAN": {"100 °C": "90%", "400 °C": "40%"}, "notes": ["Here or in a minimum beside it the film itself has relaxed for good, for which 0.07 eV, from the search, was added to every method's energy."]}, {"site": "O 111 (In3Ga)", "film's_change": {"furthest_move": "O by 1.57 Å", "move_over_0.5_Å": "6 O, 2 Ga and 2 In", "bonds_broken": "5 In–O and 3 Ga–O", "bonds_made": "6 In–O"}, "over_the_lowest_eV": {"r²SCAN": 0.14, "HSE06": 0.04, "DD-PBE0": 0.07, "HISS": 0.24, "HSE06, relaxed": 0.03}, "share_of_the_defect's_time_in_r²SCAN": {"100 °C": "1%", "400 °C": "3%"}}], "lowest_way_across_in_r²SCAN": {"steps": 18, "sites": "O 119 (In2Ga), O 107 (In3), O 135 (InGa2), O 146 (InGa2), O 125 (In3Ga), O 111 (In3Ga), O 119 (In2Ga)"}, "limiting_steps": [{"step": "the film rearranges about the defect", "top": "a saddle", "sites": ["In2Ga"], "O_moves_Å": 1.28, "film's_change": {"furthest_move": "O by 1.28 Å", "move_over_0.5_Å": "2 O and 2 In", "bonds_broken": "5 In–O and 1 Ga–O", "bonds_made": "4 In–O"}, "moving_O's_metals": "In at 2.15 Å (6 O), In at 2.16 Å (6 O), In at 2.24 Å (5 O)", "atoms_within_3.5_Å_of_the_moving_O_xyz": "O 0.00 0.00 0.00; In 0.79 1.23 1.58; In 0.74 1.29 -1.57; In -1.95 1.07 0.24; O -0.43 2.51 0.21; O -0.51 -0.85 -2.38; Ga 0.66 -2.17 -1.74; O 2.13 -0.33 1.95; O 2.33 1.83 -0.07; In 3.02 -0.43 0.13; O -0.12 -2.53 1.96; O -2.47 1.13 -1.79; O -0.37 0.45 3.28; O 2.34 -2.28 -0.81; O -3.33 -0.31 0.99", "imaginary_wavenumber_cm⁻¹": 28, "over_the_lowest_site_eV": {"r²SCAN": 1.66, "HSE06": 1.78, "DD-PBE0": 1.84, "HISS": 2.09, "HSE06, relaxed": 1.74}, "prefactor_from_r²SCAN's_lowest_site_THz": {"100 °C": 300.0, "200 °C": 260.0, "300 °C": 240.0, "400 °C": 230.0}, "share_of_the_network's_resistance_in_r²SCAN": {"100 °C": "90%", "400 °C": "43%"}, "sets_the_barrier_in": ["r²SCAN"]}, {"step": "the film rearranges about the defect", "top": "a saddle", "sites": ["InGa2"], "O_moves_Å": 1.04, "film's_change": {"furthest_move": "In by 1.17 Å", "move_over_0.5_Å": "2 In, 1 O and 2 Ga", "bonds_broken": "4 In–O and 2 Ga–O", "bonds_made": "2 In–O and 1 Ga–O"}, "moving_O's_metals": "In at 2.04 Å (5 O), In at 2.16 Å (6 O), In at 2.40 Å (5 O)", "atoms_within_3.5_Å_of_the_moving_O_xyz": "O 0.00 0.00 0.00; In 1.19 1.63 -0.34; In -0.18 -2.04 -0.70; In -2.22 -0.30 0.85; Ga 1.96 -0.89 1.42; O -1.23 -2.08 1.22; O 1.41 -2.47 0.67; O 1.35 0.56 2.53; O -1.70 1.30 2.04; O -2.14 -1.77 -1.43; O 2.20 0.74 -2.11; O 3.17 -0.13 0.29; O 0.33 2.98 1.11; Ga -1.52 2.81 0.99; O 0.63 -1.98 -2.63; O -0.30 0.81 -3.38", "imaginary_wavenumber_cm⁻¹": 97, "over_the_lowest_site_eV": {"r²SCAN": 1.45, "HSE06": 1.3, "DD-PBE0": 1.3, "HISS": 1.3, "HSE06, relaxed": 1.31}, "prefactor_from_r²SCAN's_lowest_site_THz": {"100 °C": 0.65, "200 °C": 0.8, "300 °C": 0.89, "400 °C": 0.96}, "share_of_the_network's_resistance_in_r²SCAN": {"100 °C": "1%", "400 °C": "3%"}}, {"step": "the film rearranges about the defect", "top": "a shallow minimum, from which the path falls with no saddle", "sites": ["In3", "In2Ga"], "O_moves_Å": 1.09, "film's_change": {"furthest_move": "O by 1.09 Å", "move_over_0.5_Å": "5 O", "bonds_broken": "2 In–O and 1 Ga–O", "bonds_made": "2 In–O"}, "moving_O's_metals": "In at 2.13 Å (6 O), In at 2.17 Å (5 O), In at 2.21 Å (6 O)", "atoms_within_3.5_Å_of_the_moving_O_xyz": "O 0.00 0.00 0.00; In 0.98 1.22 1.45; In -1.83 1.14 0.21; In 0.66 1.29 -1.67; O -0.26 2.54 0.07; O -0.20 -0.77 -2.47; O 2.34 -0.32 1.81; Ga 0.92 -2.17 -1.87; O 2.47 1.74 -0.28; O -2.14 1.21 -1.89; O 0.12 -2.53 1.86; O -0.14 0.46 3.19; In 3.24 -0.38 -0.03; O -3.19 -0.25 0.93; In -1.43 -3.08 0.56; O 2.52 -2.24 -0.87", "over_the_lowest_site_eV": {"r²SCAN": 1.64, "HSE06": 1.75, "DD-PBE0": 1.81, "HISS": 2.03}, "share_of_the_network's_resistance_in_r²SCAN": {"100 °C": "2%", "400 °C": "2%"}, "notes": ["Converging it again in HSE06 moved an atom by 1.1 Å, to another structure, so that has no value."]}, {"step": "the film rearranges about the defect", "top": "a saddle", "sites": ["In2Ga2", "InGa2"], "O_moves_Å": 1.17, "film's_change": {"furthest_move": "O by 1.17 Å", "move_over_0.5_Å": "1 O and 1 Ga", "bonds_broken": "1 Ga–O", "bonds_made": "2 Ga–O"}, "moving_O's_metals": "Ga at 1.89 Å (5 O), In at 2.17 Å (6 O), In at 2.40 Å (5 O)", "atoms_within_3.5_Å_of_the_moving_O_xyz": "O 0.00 0.00 0.00; Ga -1.69 -0.34 0.78; In 1.96 -0.06 -0.93; In 0.68 1.59 1.66; O -1.32 1.26 1.91; Ga 0.51 -2.30 1.31; Ga -0.36 2.12 -1.72; O 2.47 0.48 1.20; O -1.10 -1.60 2.15; O 1.47 1.98 -1.59; O 2.13 -2.05 0.15; O 1.16 -0.56 -2.82; O 0.16 3.13 0.27; O -2.52 -1.94 -0.03; O -3.13 0.60 0.09; O -0.35 -2.93 -1.84", "imaginary_wavenumber_cm⁻¹": 180, "over_the_lowest_site_eV": {"r²SCAN": 1.82, "HSE06": 1.72, "DD-PBE0": 1.73, "HISS": 1.89, "HSE06, relaxed": 1.72}, "prefactor_from_r²SCAN's_lowest_site_THz": {"100 °C": 8.6, "200 °C": 8.4, "300 °C": 8.4, "400 °C": 8.3}, "share_of_the_network's_resistance_in_r²SCAN": {"100 °C": "0%", "400 °C": "0%"}, "sets_the_barrier_in": ["HSE06, relaxed"]}, {"step": "O moves into the vacancy", "top": "a saddle", "sites": ["In2Ga2", "In2Ga"], "O_moves_Å": 2.08, "film's_change": {"furthest_move": "O by 2.08 Å", "move_over_0.5_Å": "3 O", "bonds_broken": "2 In–O", "bonds_made": "2 In–O and 1 Ga–O"}, "moving_O's_metals": "Ga at 1.76 Å (4 O), In at 2.02 Å (6 O)", "atoms_within_3.5_Å_of_the_moving_O_xyz": "O 0.00 0.00 0.00; Ga 0.81 -1.33 -0.82; In -0.02 1.92 -0.61; O -0.54 1.79 1.66; Ga 0.51 0.75 2.81; O 0.92 -0.96 -2.65; O -0.37 -2.77 -1.08; O 2.65 -1.37 -0.48; O -0.61 -0.65 2.96; O 1.09 -2.64 1.24; O -3.13 -0.07 0.19; In -2.46 -1.55 -1.37; In 3.08 0.55 0.89; O 2.42 2.16 -0.36; O 0.60 1.99 -2.58; O -2.24 2.40 -0.62; In -2.58 1.69 1.42", "imaginary_wavenumber_cm⁻¹": 155, "over_the_lowest_site_eV": {"r²SCAN": 1.86, "HSE06": 1.72, "DD-PBE0": 1.72, "HISS": 1.75, "HSE06, relaxed": 1.72}, "prefactor_from_r²SCAN's_lowest_site_THz": {"100 °C": 0.69, "200 °C": 0.78, "300 °C": 0.84, "400 °C": 0.87}, "share_of_the_network's_resistance_in_r²SCAN": {"100 °C": "0%", "400 °C": "0%"}, "sets_the_barrier_in": ["HSE06", "DD-PBE0", "HISS"], "notes": ["Here or in a minimum beside it the film itself has relaxed for good, for which 0.06 eV, from the search, was added to every method's energy."]}], "long-range_barrier_eV": {"r²SCAN": 1.66, "HSE06": 1.72, "DD-PBE0": 1.72, "HISS": 1.75, "HSE06, relaxed": 1.72}, "its_range_across_methods": {"eV": 0.09, "percent_of_their_mean": 6}, "that_barrier_plus_the_lowest_site's_formation_energy_eV": {"r²SCAN": 3.37, "HSE06": 3.63, "DD-PBE0": 4.45, "HISS": 4.52, "HSE06, relaxed": 3.7}, "plainly_relaxed_vacancies_over_the_lowest_site_in_r²SCAN_eV": {"least": 0.18, "median": 1.86}, "level_(+2/0)_between_the_lowest_forms,_from_the_conduction_edge_eV": {"r²SCAN": 0.54, "HSE06": 0.31, "DD-PBE0": -0.08, "HISS": 0.02, "HSE06, relaxed": 0.28}, "diffusivity": {"100 °C": {"log10_of_D_in_cm²/s": {"r²SCAN": -21.9, "HSE06": -23.6, "DD-PBE0": -24.2, "HISS": -26.1, "HSE06, relaxed": -23.2}, "range_in_decades": 4.2, "log10_of_D_at_the_edge": {"r²SCAN": -21.9, "HSE06": -23.6, "DD-PBE0": -26.2, "HISS": -26.2, "HSE06, relaxed": -23.2}}, "200 °C": {"log10_of_D_in_cm²/s": {"r²SCAN": -17.4, "HSE06": -18.8, "DD-PBE0": -19.2, "HISS": -21.0, "HSE06, relaxed": -18.5}, "range_in_decades": 3.6, "log10_of_D_at_the_edge": {"r²SCAN": -17.4, "HSE06": -18.8, "DD-PBE0": -20.6, "HISS": -21.1, "HSE06, relaxed": -18.5}}, "300 °C": {"log10_of_D_in_cm²/s": {"r²SCAN": -14.6, "HSE06": -15.7, "DD-PBE0": -16.0, "HISS": -17.7, "HSE06, relaxed": -15.5}, "range_in_decades": 3.1, "log10_of_D_at_the_edge": {"r²SCAN": -14.6, "HSE06": -15.7, "HSE06, relaxed": -15.5}}, "400 °C": {"log10_of_D_in_cm²/s": {"r²SCAN": -12.7, "HSE06": -13.5, "DD-PBE0": -13.8, "HISS": -15.3, "HSE06, relaxed": -13.4}, "range_in_decades": 2.6, "log10_of_D_at_the_edge": {"r²SCAN": -12.7, "HSE06": -13.5, "DD-PBE0": -14.5, "HISS": -15.3, "HSE06, relaxed": -13.4}}}, "Arrhenius_fit_of_D": {"activation_energy_eV": {"r²SCAN": 1.53, "HSE06": 1.67, "DD-PBE0": 1.72, "HISS": 1.8, "HSE06, relaxed": 1.64}, "log10_of_D0_in_cm²/s": {"r²SCAN": -1.1, "HSE06": -1.0, "DD-PBE0": -0.9, "HISS": -1.8, "HSE06, relaxed": -1.1}}, "notes": ["The defect was undone at 64 minima of charge +2, and gains of up to 0.07 eV were added back at 27 of all 505.", "At 1 of the converged sites and tops the run in relaxed HSE06 failed or moved away, so the HSE06 single point stands in, plus the others' mean change on relaxing."], "run_times": ["rough r²SCAN relaxations of a search, in our DFT code, 217 runs (180 atoms): 67 to 1,035 s each on 4 vCPUs (AMD EPYC, Intel Xeon).", "rough r²SCAN searches for saddles, from guesses or nudged elastic bands, with their descents, in our DFT code, 270 runs (179 atoms): 124 to 5,875 s each on 4 vCPUs (AMD EPYC, Intel Xeon).", "rough r²SCAN nudged elastic bands with twice the images, and their saddles and descents, in our DFT code, 5 runs (179 atoms): 545 to 1,594 s each on 8 vCPUs (AMD EPYC).", "r²SCAN relaxation and single point, in our DFT code, 10 runs (179 atoms): 187 to 456 s each on 8 vCPUs (AMD EPYC, Intel Xeon).", "single points in HSE06, DD-PBE0, HISS, with the search for lower states, in our DFT code, 20 runs (179 atoms): 42 to 78 s each on one H100.", "HSE06 relaxation and single point, in our DFT code, 10 runs (179 atoms): 24 to 29 s each on one H100.", "the whole cell's rough r²SCAN force constants, by finite differences, in our DFT code, 19 runs (179 atoms): 130 to 182 s each on one H100.", "r²SCAN saddle search and single point, in our DFT code, 10 runs (179 atoms): 228 to 420 s each on 8 vCPUs (AMD EPYC, Intel Xeon).", "HSE06 saddle search and single point, in our DFT code, 10 runs (179 atoms): 31 to 43 s each on one H100.", "the molecule O₂ in each method, in our DFT code (2 atoms): 256 s on 8 vCPUs (AMD EPYC)."]}